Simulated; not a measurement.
{"formula": "TiMn4Pd15", "space_group": "P4/mmm", "property": "Bader charges", "method": {"name": "r²SCAN, with Bader's analysis of the density", "program": "our DFT code", "known_error": "In our tests on over 100 crystals, our DFT code's and VASP's mean charges of an element differed by 0.01 e in the median, and by about 0.3 e at most, in perchlorates, where our DFT code's match a calculation with all the electrons."}, "notes": ["Sites are numbered by element in the order of the structure's list, and are given only where an element's atoms differ by 0.05 e or more.", "A Bader charge is not an oxidation state: in a salt it's usually smaller, and in an alloy it also counts how the atoms share the space.", "Our own script averages the atoms' charges, and gives any maximum of the density on a bond between two like atoms of a non-metal or metalloid to those atoms.", "Electrons between the atoms, as in an electride, count as an atom's unless the density has a maximum there.", "The remaining notes are on the crystal's structure and ground state.", "r²SCAN can give a metal moments that are too large, or that the real one lacks, and can choose the wrong order."], "values": {"mean_charges_e": {"Ti": 1.6, "Mn": 0.97, "Pd": -0.36}, "charges_of_unlike_sites_e": {"Pd1": -0.46, "Pd2": -0.32, "Pd3": -0.35, "Pd4": -0.32, "Pd5": -0.42, "Pd6": -0.33}, "mean_basin_volumes_Å3": {"Ti": 9.5, "Mn": 10.9, "Pd": 16.2}}, "structure": {"cell": {"a": 3.902, "c": 19.489}, "sites": [["Ti", "1a", 0, 0, 0], ["Mn", "2g", 0, 0, 0.2006], ["Mn", "2g", 0, 0, 0.3994], ["Pd", "1c", 0.5, 0.5, 0], ["Pd", "2e", 0, 0.5, 0.5], ["Pd", "2h", 0.5, 0.5, 0.1989], ["Pd", "2h", 0.5, 0.5, 0.4002], ["Pd", "4i", 0, 0.5, 0.0979], ["Pd", "4i", 0, 0.5, 0.2999]], "relaxed_in": "r²SCAN", "starting_structure": "a guess, made by putting other elements into another crystal's structure, and relaxing or resizing it with learned potentials"}, "ground_state": {"method": "r²SCAN", "program": "our DFT code", "energy_above_hull_meV_per_atom": 3, "magnetic_order": "antiferromagnetic"}, "run_times": {"this_property": ["Our DFT code, r²SCAN single point with Bader charges (20 atoms, 864 k-points, spin-polarised): 2.3 min on 16 vCPUs (AMD EPYC)."]}}